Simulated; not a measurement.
{"series": "Thermal ALD from Ir(CH2CHCH2)(CO)3 and O2 and then H2", "what_changes": "the film or its face", "about": "These values are gathered from the members' own records, and the series may have further members that aren't given here. A pair of members is compared in the methods that have both. The methods disagree on it if two put it in opposite orders, each by more than any stated margin, and it's otherwise too close to tell if one is within that margin. Signs are counted likewise. A percentage is null where the mean size is within the margin. Agreement between methods doesn't show that they're right.", "quantities": [{"quantity": "the lowest temperature at which the film grows, limited or not, in K", "methods_and_checks": ["Our own mean-field simulations of thermal ALD on one face of the film, every 25 °C from 50 to 650 °C, with rate constants from plane-wave DFT: rev-vdW-DF2's structures and vibrations, and each functional's single points. The model has only the film's own surface and buries free carbon only where a quantity says so, so it can miss the decomposition that ends a real window. It assumes that by-products never return, so that an uphill cycle can run, that a dose of Si or B limits itself, and that just one layer of a compound film can react in a cycle, and mixes freely. It also assumes that H and a co-reactant's own species don't crowd the precursor's, though in DFT's layers they do. Many windows rest on that, so a note gives rev-vdW-DF2's value with shared crowding where it differs. Each cycle has its own list of steps, whose choice can change a carbon-bearing precursor's growth hundreds of times, and decide whether there is any. A full layer can jam, since a step's products need their whole size in it, which can give a false lack of growth. Growth can be very sensitive to those sizes: making one residue 7% smaller cut one cycle's a hundredfold, and giving fragments that differ only in H their own sizes, in place of one, moved some onsets by over 200 K, in several functionals alike. Growth counts as the film's where it's near its composition, the precursor doesn't go on depositing with its residues, and no one foreign solid stays favoured, with over one atom a nm² of its foreign elements on the face, through all the doses (in unlimited growth, the precursor's) of the last cycle, or of most of the last ones where they swing. One usually is after some dose, so a real film may be impure. Growth doesn't count as self-limited where a longer dose of the precursor, or of a co-reactant with Al or Zn, was found to raise the deposit steeply, to several layers. All four functionals put every checked deposition from a halide, a carbonyl or RuO4 too far uphill, by about half of its enthalpy's mean size, so a lack of growth, or etching, may be false even where they agree. This model missed our pass mark against published processes (70% of each outcome right, and temperatures within 50 K, better than guessing their median and 75% in order). So did an earlier version, whose cases guided its changes. It ran at its own doses, on flat faces, and is fitted to no case, but wasn't built blind to any. Growth counted, self-limited or not, at any temperature that the paper tried, unless one foreign solid stayed favoured. The figures are rev-vdW-DF2's. Its new cases are too few for a pass. Of 6 processes that grew the metal, it grew it in 3, but all of those are just old cases with one more dose. In 6 that grew an oxide or a nitride, it grew no metal, but nothing else either. For 7 precursors, its temperatures of decomposition were a mean 219 K from the published ones (42% of the absolute temperature; +162 K with its sign), or 120 K (23%; +40 K) if their carbon can become graphite, against 85 K for guessing their median. Many of the published ones are only upper bounds, and one is disputed. On the old cases, which are no test of the changes, it grew the metal in 19 of the 24 that did (RPBE in 4, and rev-vdW-DF2 in 2 if every adsorbate crowds every other), and wrongly in 3 of the 11 that didn't. It was off by 78 K (16%; +58 K) in 18 lowest reported temperatures of growth, against 47 K for guessing, and by 267 K (50%; +255 K) in 8 of decomposition, or 126 K (24%; +37 K) with graphite, against 86 K. Temperatures outside 50 to 650 °C count as those ends, and without graphite 9 of the 15 precursors didn't decompose below 650 °C. Most of the processes that grew the metal burn the ligands of Ru, Rh or Ir, and none confirms the model's growth from a chloride, or of a silicide or an aluminide. The model also missed our pass mark on published processes for Co, Cu, Ni, Pt, W and four nitrides, with no silicide or aluminide among them. They were listed beforehand, but the model was then changed after runs on closely related cycles, and a few weren't calculated. In rev-vdW-DF2 it grew the metal in 13 of 15 that did (7 if every adsorbate crowds every other, and 4 in RPBE), though two of those were only a Cu precursor's own decomposition. The count stayed at 13 until more of nitrogen's steps were added, which made it 14, but that came after these results had been seen, so the gain is no test. It grew the metal in just 2 of 12 more that had been set aside as poorer tests. It grew a conducting nitride in 2 of 10 that did, and only from 450 °C. Of 28 that gave an oxide, another nitride or nothing, it wrongly grew the conductor in 11 (4 with that crowding), and nothing in 14. With O₂ or O₃ as the only co-reactant, all 12 processes of Co, Cu, Ni and W really gave oxides, but it gave the metal in 7. It was off by a mean 122 K (23% of the absolute temperature; +89 K with its sign) in 11 lowest reported temperatures of growth, most of all on the nitrides, against 79 K for guessing their median. In 11 temperatures of decomposition, many only bounds and none on Cu or Ni, it was off by 264 K (51%; +264 K), or 135 K (26%; +84 K) with graphite, against 66 K. Those figures count as 650 °C the 2 that didn't grow below that, and the 7 that didn't decompose (1 with graphite)."], "members": [{"member": "Ir(100)", "note": "None up to 923 K in RPBE. Perhaps lower in rev-vdW-DF2, r²SCAN+rVV10 and optB88-vdW. With shared crowding, 473 K. At 175 °C rev-vdW-DF2 favours solid C after Ir(CH2CHCH2)(CO)3, by 1.33 eV an atom; and IrO2 after O2, by 0.53 eV an atom. The model keeps such atoms on top, for another dose to remove, so a real film may be less pure, or that solid. As the precursor lands, a ligand already lets go of much of its hold on the metal, so its binding includes that, and its first barriers aren't those of the whole molecule. Whether a search finds such a form is partly chance, and can make similar precursors' binding differ by over 2 eV. The precursor's carbon has no sink in the model's main runs, so any that stays shuts the face, and limits the growth by assumption. A lack of deposition by the precursor alone, or a window's upper end, is therefore no sign that it's stable. In the other limit, if its carbon can also become graphite with no barrier, which may be too easy, the precursor alone first goes on depositing at 175 °C in rev-vdW-DF2. IrO2 or IrO3 leaves as fast as its vapour pressure in the model allows at 325 to 650 °C in rev-vdW-DF2; 500 to 650 °C in r²SCAN+rVV10; 350 to 650 °C in optB88-vdW. That rate is an upper bound, and the pressure can be several powers of ten off, so any etching, onset or end of growth there is unsure. Such swings need the model's uniform layer, and may not be real. Up to 400 °C the film is etched as IrO3 in only some functionals (50 to 400 °C in RPBE), so that may be their error. At 50 °C that gas's vapour pressure is about 1e-21 Pa in rev-vdW-DF2, 1e-30 Pa in r²SCAN+rVV10, 1e-22 Pa in optB88-vdW and 1e2 Pa in RPBE."}, {"member": "Ir(111)", "note": "None up to 923 K in RPBE. Perhaps lower in optB88-vdW. How much of it would form wasn't calculated. The model keeps such atoms on top, for another dose to remove, so a real film may be less pure, or that solid. That run has only the shared steps, and may crowd the precursor's own O, N or Si differently, so either result may be false. The precursor's carbon has no sink in the model's main runs, so any that stays shuts the face, and limits the growth by assumption. A lack of deposition by the precursor alone, or a window's upper end, is therefore no sign that it's stable. In the other limit, if its carbon can also become graphite with no barrier, which may be too easy, the precursor alone first goes on depositing at 75 °C in rev-vdW-DF2. IrO2 or IrO3 leaves as fast as its vapour pressure in the model allows at 325 to 650 °C in rev-vdW-DF2; 500 to 650 °C in r²SCAN+rVV10; 325 to 650 °C in optB88-vdW. That rate is an upper bound, and the pressure can be several powers of ten off, so any etching, onset or end of growth there is unsure. Only thresholds tell the two apart, so it may still rise in step with the dose. Up to 400 °C the film is etched as IrO3 in only some functionals (50 to 400 °C in RPBE), so that may be their error. At 50 °C that gas's vapour pressure is about 1e-21 Pa in rev-vdW-DF2, 1e-30 Pa in r²SCAN+rVV10, 1e-22 Pa in optB88-vdW and 1e2 Pa in RPBE.", "rev-vdW-DF2": 348.0, "r²SCAN+rVV10": 348.0}, {"member": "Ir(211)", "note": "None up to 923 K in rev-vdW-DF2, r²SCAN+rVV10 and optB88-vdW. Perhaps lower in RPBE. With shared crowding, 348 K. How much of it would form wasn't calculated. In the model all sites are alike, and each fragment and top has the best place that was found, so on this face every site can act as the step's edge, and the terraces have no paths of their own. As the precursor lands, a ligand already lets go of much of its hold on the metal, so its binding includes that, and its first barriers aren't those of the whole molecule. Whether a search finds such a form is partly chance, and can make similar precursors' binding differ by over 2 eV. The precursor's carbon has no sink in the model's main runs, so any that stays shuts the face, and limits the growth by assumption. A lack of deposition by the precursor alone, or a window's upper end, is therefore no sign that it's stable. In the other limit, if its carbon can also become graphite with no barrier, which may be too easy, the precursor alone first goes on depositing at 50 °C in rev-vdW-DF2. IrO2 or IrO3 leaves as fast as its vapour pressure in the model allows at 325 to 650 °C in rev-vdW-DF2; 500 to 650 °C in r²SCAN+rVV10; 325 to 650 °C in optB88-vdW. That rate is an upper bound, and the pressure can be several powers of ten off, so any etching, onset or end of growth there is unsure. Up to 400 °C the film is etched as IrO3 in only some functionals (200 to 400 °C in RPBE), so that may be their error. At 200 °C that gas's vapour pressure is about 1e-11 Pa in rev-vdW-DF2, 1e-17 Pa in r²SCAN+rVV10, 1e-11 Pa in optB88-vdW and 1e5 Pa in RPBE."}]}, {"quantity": "the lowest temperature at which the precursor by itself goes on depositing its metal, or a carbide, nitride, oxide or phosphide of it, in K", "methods_and_checks": ["Our own mean-field simulations of thermal ALD on one face of the film, every 25 °C from 50 to 650 °C, with rate constants from plane-wave DFT: rev-vdW-DF2's structures and vibrations, and each functional's single points. The model has only the film's own surface and buries free carbon only where a quantity says so, so it can miss the decomposition that ends a real window. It assumes that by-products never return, so that an uphill cycle can run, that a dose of Si or B limits itself, and that just one layer of a compound film can react in a cycle, and mixes freely. It also assumes that H and a co-reactant's own species don't crowd the precursor's, though in DFT's layers they do. Many windows rest on that, so a note gives rev-vdW-DF2's value with shared crowding where it differs. Each cycle has its own list of steps, whose choice can change a carbon-bearing precursor's growth hundreds of times, and decide whether there is any. A full layer can jam, since a step's products need their whole size in it, which can give a false lack of growth. Growth can be very sensitive to those sizes: making one residue 7% smaller cut one cycle's a hundredfold, and giving fragments that differ only in H their own sizes, in place of one, moved some onsets by over 200 K, in several functionals alike. Growth counts as the film's where it's near its composition, the precursor doesn't go on depositing with its residues, and no one foreign solid stays favoured, with over one atom a nm² of its foreign elements on the face, through all the doses (in unlimited growth, the precursor's) of the last cycle, or of most of the last ones where they swing. One usually is after some dose, so a real film may be impure. Growth doesn't count as self-limited where a longer dose of the precursor, or of a co-reactant with Al or Zn, was found to raise the deposit steeply, to several layers. All four functionals put every checked deposition from a halide, a carbonyl or RuO4 too far uphill, by about half of its enthalpy's mean size, so a lack of growth, or etching, may be false even where they agree. This model missed our pass mark against published processes (70% of each outcome right, and temperatures within 50 K, better than guessing their median and 75% in order). So did an earlier version, whose cases guided its changes. It ran at its own doses, on flat faces, and is fitted to no case, but wasn't built blind to any. Growth counted, self-limited or not, at any temperature that the paper tried, unless one foreign solid stayed favoured. The figures are rev-vdW-DF2's. Its new cases are too few for a pass. Of 6 processes that grew the metal, it grew it in 3, but all of those are just old cases with one more dose. In 6 that grew an oxide or a nitride, it grew no metal, but nothing else either. For 7 precursors, its temperatures of decomposition were a mean 219 K from the published ones (42% of the absolute temperature; +162 K with its sign), or 120 K (23%; +40 K) if their carbon can become graphite, against 85 K for guessing their median. Many of the published ones are only upper bounds, and one is disputed. On the old cases, which are no test of the changes, it grew the metal in 19 of the 24 that did (RPBE in 4, and rev-vdW-DF2 in 2 if every adsorbate crowds every other), and wrongly in 3 of the 11 that didn't. It was off by 78 K (16%; +58 K) in 18 lowest reported temperatures of growth, against 47 K for guessing, and by 267 K (50%; +255 K) in 8 of decomposition, or 126 K (24%; +37 K) with graphite, against 86 K. Temperatures outside 50 to 650 °C count as those ends, and without graphite 9 of the 15 precursors didn't decompose below 650 °C. Most of the processes that grew the metal burn the ligands of Ru, Rh or Ir, and none confirms the model's growth from a chloride, or of a silicide or an aluminide. The model also missed our pass mark on published processes for Co, Cu, Ni, Pt, W and four nitrides, with no silicide or aluminide among them. They were listed beforehand, but the model was then changed after runs on closely related cycles, and a few weren't calculated. In rev-vdW-DF2 it grew the metal in 13 of 15 that did (7 if every adsorbate crowds every other, and 4 in RPBE), though two of those were only a Cu precursor's own decomposition. The count stayed at 13 until more of nitrogen's steps were added, which made it 14, but that came after these results had been seen, so the gain is no test. It grew the metal in just 2 of 12 more that had been set aside as poorer tests. It grew a conducting nitride in 2 of 10 that did, and only from 450 °C. Of 28 that gave an oxide, another nitride or nothing, it wrongly grew the conductor in 11 (4 with that crowding), and nothing in 14. With O₂ or O₃ as the only co-reactant, all 12 processes of Co, Cu, Ni and W really gave oxides, but it gave the metal in 7. It was off by a mean 122 K (23% of the absolute temperature; +89 K with its sign) in 11 lowest reported temperatures of growth, most of all on the nitrides, against 79 K for guessing their median. In 11 temperatures of decomposition, many only bounds and none on Cu or Ni, it was off by 264 K (51%; +264 K), or 135 K (26%; +84 K) with graphite, against 66 K. Those figures count as 650 °C the 2 that didn't grow below that, and the 7 that didn't decompose (1 with graphite)."], "members": [{"member": "Ir(100)", "note": "No temperature can be given in RPBE. As the precursor lands, a ligand already lets go of much of its hold on the metal, so its binding includes that, and its first barriers aren't those of the whole molecule. Whether a search finds such a form is partly chance, and can make similar precursors' binding differ by over 2 eV. The precursor's carbon has no sink in the model's main runs, so any that stays shuts the face, and limits the growth by assumption. A lack of deposition by the precursor alone, or a window's upper end, is therefore no sign that it's stable. In the other limit, if its carbon can also become graphite with no barrier, which may be too easy, the precursor alone first goes on depositing at 175 °C in rev-vdW-DF2.", "rev-vdW-DF2": 523.0, "r²SCAN+rVV10": 548.0, "optB88-vdW": 473.0}, {"member": "Ir(111)", "note": "With shared crowding, 373 K. That run has only the shared steps, and may crowd the precursor's own O, N or Si differently, so either result may be false. The precursor's carbon has no sink in the model's main runs, so any that stays shuts the face, and limits the growth by assumption. A lack of deposition by the precursor alone, or a window's upper end, is therefore no sign that it's stable. In the other limit, if its carbon can also become graphite with no barrier, which may be too easy, the precursor alone first goes on depositing at 75 °C in rev-vdW-DF2.", "rev-vdW-DF2": 348.0, "r²SCAN+rVV10": 373.0, "optB88-vdW": 348.0, "RPBE": 473.0}, {"member": "Ir(211)", "note": "Perhaps lower in rev-vdW-DF2 and optB88-vdW. With shared crowding, 348 K. In the model all sites are alike, and each fragment and top has the best place that was found, so on this face every site can act as the step's edge, and the terraces have no paths of their own. As the precursor lands, a ligand already lets go of much of its hold on the metal, so its binding includes that, and its first barriers aren't those of the whole molecule. Whether a search finds such a form is partly chance, and can make similar precursors' binding differ by over 2 eV. The precursor's carbon has no sink in the model's main runs, so any that stays shuts the face, and limits the growth by assumption. A lack of deposition by the precursor alone, or a window's upper end, is therefore no sign that it's stable. In the other limit, if its carbon can also become graphite with no barrier, which may be too easy, the precursor alone first goes on depositing at 50 °C in rev-vdW-DF2.", "r²SCAN+rVV10": 348.0, "RPBE": 498.0}]}, {"quantity": "the lowest temperature at which one dose of the precursor by itself leaves a C atom a nm² in broken ligands, in K", "methods_and_checks": ["Our own mean-field simulations of thermal ALD on one face of the film, every 25 °C from 50 to 650 °C, with rate constants from plane-wave DFT: rev-vdW-DF2's structures and vibrations, and each functional's single points. The model has only the film's own surface and buries free carbon only where a quantity says so, so it can miss the decomposition that ends a real window. It assumes that by-products never return, so that an uphill cycle can run, that a dose of Si or B limits itself, and that just one layer of a compound film can react in a cycle, and mixes freely. It also assumes that H and a co-reactant's own species don't crowd the precursor's, though in DFT's layers they do. Many windows rest on that, so a note gives rev-vdW-DF2's value with shared crowding where it differs. Each cycle has its own list of steps, whose choice can change a carbon-bearing precursor's growth hundreds of times, and decide whether there is any. A full layer can jam, since a step's products need their whole size in it, which can give a false lack of growth. Growth can be very sensitive to those sizes: making one residue 7% smaller cut one cycle's a hundredfold, and giving fragments that differ only in H their own sizes, in place of one, moved some onsets by over 200 K, in several functionals alike. Growth counts as the film's where it's near its composition, the precursor doesn't go on depositing with its residues, and no one foreign solid stays favoured, with over one atom a nm² of its foreign elements on the face, through all the doses (in unlimited growth, the precursor's) of the last cycle, or of most of the last ones where they swing. One usually is after some dose, so a real film may be impure. Growth doesn't count as self-limited where a longer dose of the precursor, or of a co-reactant with Al or Zn, was found to raise the deposit steeply, to several layers. All four functionals put every checked deposition from a halide, a carbonyl or RuO4 too far uphill, by about half of its enthalpy's mean size, so a lack of growth, or etching, may be false even where they agree. This model missed our pass mark against published processes (70% of each outcome right, and temperatures within 50 K, better than guessing their median and 75% in order). So did an earlier version, whose cases guided its changes. It ran at its own doses, on flat faces, and is fitted to no case, but wasn't built blind to any. Growth counted, self-limited or not, at any temperature that the paper tried, unless one foreign solid stayed favoured. The figures are rev-vdW-DF2's. Its new cases are too few for a pass. Of 6 processes that grew the metal, it grew it in 3, but all of those are just old cases with one more dose. In 6 that grew an oxide or a nitride, it grew no metal, but nothing else either. For 7 precursors, its temperatures of decomposition were a mean 219 K from the published ones (42% of the absolute temperature; +162 K with its sign), or 120 K (23%; +40 K) if their carbon can become graphite, against 85 K for guessing their median. Many of the published ones are only upper bounds, and one is disputed. On the old cases, which are no test of the changes, it grew the metal in 19 of the 24 that did (RPBE in 4, and rev-vdW-DF2 in 2 if every adsorbate crowds every other), and wrongly in 3 of the 11 that didn't. It was off by 78 K (16%; +58 K) in 18 lowest reported temperatures of growth, against 47 K for guessing, and by 267 K (50%; +255 K) in 8 of decomposition, or 126 K (24%; +37 K) with graphite, against 86 K. Temperatures outside 50 to 650 °C count as those ends, and without graphite 9 of the 15 precursors didn't decompose below 650 °C. Most of the processes that grew the metal burn the ligands of Ru, Rh or Ir, and none confirms the model's growth from a chloride, or of a silicide or an aluminide. The model also missed our pass mark on published processes for Co, Cu, Ni, Pt, W and four nitrides, with no silicide or aluminide among them. They were listed beforehand, but the model was then changed after runs on closely related cycles, and a few weren't calculated. In rev-vdW-DF2 it grew the metal in 13 of 15 that did (7 if every adsorbate crowds every other, and 4 in RPBE), though two of those were only a Cu precursor's own decomposition. The count stayed at 13 until more of nitrogen's steps were added, which made it 14, but that came after these results had been seen, so the gain is no test. It grew the metal in just 2 of 12 more that had been set aside as poorer tests. It grew a conducting nitride in 2 of 10 that did, and only from 450 °C. Of 28 that gave an oxide, another nitride or nothing, it wrongly grew the conductor in 11 (4 with that crowding), and nothing in 14. With O₂ or O₃ as the only co-reactant, all 12 processes of Co, Cu, Ni and W really gave oxides, but it gave the metal in 7. It was off by a mean 122 K (23% of the absolute temperature; +89 K with its sign) in 11 lowest reported temperatures of growth, most of all on the nitrides, against 79 K for guessing their median. In 11 temperatures of decomposition, many only bounds and none on Cu or Ni, it was off by 264 K (51%; +264 K), or 135 K (26%; +84 K) with graphite, against 66 K. Those figures count as 650 °C the 2 that didn't grow below that, and the 7 that didn't decompose (1 with graphite)."], "members": [{"member": "Ir(100)", "note": "Perhaps lower in rev-vdW-DF2, r²SCAN+rVV10, optB88-vdW and RPBE. As the precursor lands, a ligand already lets go of much of its hold on the metal, so its binding includes that, and its first barriers aren't those of the whole molecule. Whether a search finds such a form is partly chance, and can make similar precursors' binding differ by over 2 eV. The precursor's carbon has no sink in the model's main runs, so any that stays shuts the face, and limits the growth by assumption. A lack of deposition by the precursor alone, or a window's upper end, is therefore no sign that it's stable. In the other limit, if its carbon can also become graphite with no barrier, which may be too easy, the precursor alone first goes on depositing at 175 °C in rev-vdW-DF2."}, {"member": "Ir(111)", "note": "Perhaps lower in rev-vdW-DF2, r²SCAN+rVV10 and optB88-vdW. With shared crowding, 398 K. That run has only the shared steps, and may crowd the precursor's own O, N or Si differently, so either result may be false. The precursor's carbon has no sink in the model's main runs, so any that stays shuts the face, and limits the growth by assumption. A lack of deposition by the precursor alone, or a window's upper end, is therefore no sign that it's stable. In the other limit, if its carbon can also become graphite with no barrier, which may be too easy, the precursor alone first goes on depositing at 75 °C in rev-vdW-DF2.", "RPBE": 498.0}, {"member": "Ir(211)", "note": "Perhaps lower in RPBE. In the model all sites are alike, and each fragment and top has the best place that was found, so on this face every site can act as the step's edge, and the terraces have no paths of their own. As the precursor lands, a ligand already lets go of much of its hold on the metal, so its binding includes that, and its first barriers aren't those of the whole molecule. Whether a search finds such a form is partly chance, and can make similar precursors' binding differ by over 2 eV. The precursor's carbon has no sink in the model's main runs, so any that stays shuts the face, and limits the growth by assumption. A lack of deposition by the precursor alone, or a window's upper end, is therefore no sign that it's stable. In the other limit, if its carbon can also become graphite with no barrier, which may be too easy, the precursor alone first goes on depositing at 50 °C in rev-vdW-DF2.", "rev-vdW-DF2": 373.0, "r²SCAN+rVV10": 348.0, "optB88-vdW": 398.0}]}, {"quantity": "the lowest temperature at which the precursor by itself goes on depositing if its carbon can also become graphite with no barrier, in K", "methods_and_checks": ["Our own mean-field simulations of thermal ALD on one face of the film, every 25 °C from 50 to 650 °C, with rate constants from plane-wave DFT: rev-vdW-DF2's structures and vibrations, and each functional's single points. The model has only the film's own surface and buries free carbon only where a quantity says so, so it can miss the decomposition that ends a real window. It assumes that by-products never return, so that an uphill cycle can run, that a dose of Si or B limits itself, and that just one layer of a compound film can react in a cycle, and mixes freely. It also assumes that H and a co-reactant's own species don't crowd the precursor's, though in DFT's layers they do. Many windows rest on that, so a note gives rev-vdW-DF2's value with shared crowding where it differs. Each cycle has its own list of steps, whose choice can change a carbon-bearing precursor's growth hundreds of times, and decide whether there is any. A full layer can jam, since a step's products need their whole size in it, which can give a false lack of growth. Growth can be very sensitive to those sizes: making one residue 7% smaller cut one cycle's a hundredfold, and giving fragments that differ only in H their own sizes, in place of one, moved some onsets by over 200 K, in several functionals alike. Growth counts as the film's where it's near its composition, the precursor doesn't go on depositing with its residues, and no one foreign solid stays favoured, with over one atom a nm² of its foreign elements on the face, through all the doses (in unlimited growth, the precursor's) of the last cycle, or of most of the last ones where they swing. One usually is after some dose, so a real film may be impure. Growth doesn't count as self-limited where a longer dose of the precursor, or of a co-reactant with Al or Zn, was found to raise the deposit steeply, to several layers. All four functionals put every checked deposition from a halide, a carbonyl or RuO4 too far uphill, by about half of its enthalpy's mean size, so a lack of growth, or etching, may be false even where they agree. This model missed our pass mark against published processes (70% of each outcome right, and temperatures within 50 K, better than guessing their median and 75% in order). So did an earlier version, whose cases guided its changes. It ran at its own doses, on flat faces, and is fitted to no case, but wasn't built blind to any. Growth counted, self-limited or not, at any temperature that the paper tried, unless one foreign solid stayed favoured. The figures are rev-vdW-DF2's. Its new cases are too few for a pass. Of 6 processes that grew the metal, it grew it in 3, but all of those are just old cases with one more dose. In 6 that grew an oxide or a nitride, it grew no metal, but nothing else either. For 7 precursors, its temperatures of decomposition were a mean 219 K from the published ones (42% of the absolute temperature; +162 K with its sign), or 120 K (23%; +40 K) if their carbon can become graphite, against 85 K for guessing their median. Many of the published ones are only upper bounds, and one is disputed. On the old cases, which are no test of the changes, it grew the metal in 19 of the 24 that did (RPBE in 4, and rev-vdW-DF2 in 2 if every adsorbate crowds every other), and wrongly in 3 of the 11 that didn't. It was off by 78 K (16%; +58 K) in 18 lowest reported temperatures of growth, against 47 K for guessing, and by 267 K (50%; +255 K) in 8 of decomposition, or 126 K (24%; +37 K) with graphite, against 86 K. Temperatures outside 50 to 650 °C count as those ends, and without graphite 9 of the 15 precursors didn't decompose below 650 °C. Most of the processes that grew the metal burn the ligands of Ru, Rh or Ir, and none confirms the model's growth from a chloride, or of a silicide or an aluminide. The model also missed our pass mark on published processes for Co, Cu, Ni, Pt, W and four nitrides, with no silicide or aluminide among them. They were listed beforehand, but the model was then changed after runs on closely related cycles, and a few weren't calculated. In rev-vdW-DF2 it grew the metal in 13 of 15 that did (7 if every adsorbate crowds every other, and 4 in RPBE), though two of those were only a Cu precursor's own decomposition. The count stayed at 13 until more of nitrogen's steps were added, which made it 14, but that came after these results had been seen, so the gain is no test. It grew the metal in just 2 of 12 more that had been set aside as poorer tests. It grew a conducting nitride in 2 of 10 that did, and only from 450 °C. Of 28 that gave an oxide, another nitride or nothing, it wrongly grew the conductor in 11 (4 with that crowding), and nothing in 14. With O₂ or O₃ as the only co-reactant, all 12 processes of Co, Cu, Ni and W really gave oxides, but it gave the metal in 7. It was off by a mean 122 K (23% of the absolute temperature; +89 K with its sign) in 11 lowest reported temperatures of growth, most of all on the nitrides, against 79 K for guessing their median. In 11 temperatures of decomposition, many only bounds and none on Cu or Ni, it was off by 264 K (51%; +264 K), or 135 K (26%; +84 K) with graphite, against 66 K. Those figures count as 650 °C the 2 that didn't grow below that, and the 7 that didn't decompose (1 with graphite)."], "members": [{"member": "Ir(100)", "note": "With shared crowding, 498 K. As the precursor lands, a ligand already lets go of much of its hold on the metal, so its binding includes that, and its first barriers aren't those of the whole molecule. Whether a search finds such a form is partly chance, and can make similar precursors' binding differ by over 2 eV. The precursor's carbon has no sink in the model's main runs, so any that stays shuts the face, and limits the growth by assumption. A lack of deposition by the precursor alone, or a window's upper end, is therefore no sign that it's stable. In the other limit, if its carbon can also become graphite with no barrier, which may be too easy, the precursor alone first goes on depositing at 175 °C in rev-vdW-DF2.", "rev-vdW-DF2": 448.0, "r²SCAN+rVV10": 448.0, "optB88-vdW": 448.0, "RPBE": 423.0}, {"member": "Ir(111)", "note": "With shared crowding, 373 K. That run has only the shared steps, and may crowd the precursor's own O, N or Si differently, so either result may be false. The precursor's carbon has no sink in the model's main runs, so any that stays shuts the face, and limits the growth by assumption. A lack of deposition by the precursor alone, or a window's upper end, is therefore no sign that it's stable. In the other limit, if its carbon can also become graphite with no barrier, which may be too easy, the precursor alone first goes on depositing at 75 °C in rev-vdW-DF2.", "rev-vdW-DF2": 348.0, "r²SCAN+rVV10": 373.0, "optB88-vdW": 348.0, "RPBE": 473.0}, {"member": "Ir(211)", "note": "Perhaps lower in rev-vdW-DF2 and optB88-vdW. With shared crowding, 348 K. In the model all sites are alike, and each fragment and top has the best place that was found, so on this face every site can act as the step's edge, and the terraces have no paths of their own. As the precursor lands, a ligand already lets go of much of its hold on the metal, so its binding includes that, and its first barriers aren't those of the whole molecule. Whether a search finds such a form is partly chance, and can make similar precursors' binding differ by over 2 eV. The precursor's carbon has no sink in the model's main runs, so any that stays shuts the face, and limits the growth by assumption. A lack of deposition by the precursor alone, or a window's upper end, is therefore no sign that it's stable. In the other limit, if its carbon can also become graphite with no barrier, which may be too easy, the precursor alone first goes on depositing at 50 °C in rev-vdW-DF2.", "r²SCAN+rVV10": 348.0, "RPBE": 498.0}]}, {"quantity": "the width of the film's window of self-limited growth up to 400 °C, in K (25 for each temperature in it)", "methods_and_checks": ["Our own mean-field simulations of thermal ALD on one face of the film, every 25 °C from 50 to 650 °C, with rate constants from plane-wave DFT: rev-vdW-DF2's structures and vibrations, and each functional's single points. The model has only the film's own surface and buries free carbon only where a quantity says so, so it can miss the decomposition that ends a real window. It assumes that by-products never return, so that an uphill cycle can run, that a dose of Si or B limits itself, and that just one layer of a compound film can react in a cycle, and mixes freely. It also assumes that H and a co-reactant's own species don't crowd the precursor's, though in DFT's layers they do. Many windows rest on that, so a note gives rev-vdW-DF2's value with shared crowding where it differs. Each cycle has its own list of steps, whose choice can change a carbon-bearing precursor's growth hundreds of times, and decide whether there is any. A full layer can jam, since a step's products need their whole size in it, which can give a false lack of growth. Growth can be very sensitive to those sizes: making one residue 7% smaller cut one cycle's a hundredfold, and giving fragments that differ only in H their own sizes, in place of one, moved some onsets by over 200 K, in several functionals alike. Growth counts as the film's where it's near its composition, the precursor doesn't go on depositing with its residues, and no one foreign solid stays favoured, with over one atom a nm² of its foreign elements on the face, through all the doses (in unlimited growth, the precursor's) of the last cycle, or of most of the last ones where they swing. One usually is after some dose, so a real film may be impure. Growth doesn't count as self-limited where a longer dose of the precursor, or of a co-reactant with Al or Zn, was found to raise the deposit steeply, to several layers. All four functionals put every checked deposition from a halide, a carbonyl or RuO4 too far uphill, by about half of its enthalpy's mean size, so a lack of growth, or etching, may be false even where they agree. This model missed our pass mark against published processes (70% of each outcome right, and temperatures within 50 K, better than guessing their median and 75% in order). So did an earlier version, whose cases guided its changes. It ran at its own doses, on flat faces, and is fitted to no case, but wasn't built blind to any. Growth counted, self-limited or not, at any temperature that the paper tried, unless one foreign solid stayed favoured. The figures are rev-vdW-DF2's. Its new cases are too few for a pass. Of 6 processes that grew the metal, it grew it in 3, but all of those are just old cases with one more dose. In 6 that grew an oxide or a nitride, it grew no metal, but nothing else either. For 7 precursors, its temperatures of decomposition were a mean 219 K from the published ones (42% of the absolute temperature; +162 K with its sign), or 120 K (23%; +40 K) if their carbon can become graphite, against 85 K for guessing their median. Many of the published ones are only upper bounds, and one is disputed. On the old cases, which are no test of the changes, it grew the metal in 19 of the 24 that did (RPBE in 4, and rev-vdW-DF2 in 2 if every adsorbate crowds every other), and wrongly in 3 of the 11 that didn't. It was off by 78 K (16%; +58 K) in 18 lowest reported temperatures of growth, against 47 K for guessing, and by 267 K (50%; +255 K) in 8 of decomposition, or 126 K (24%; +37 K) with graphite, against 86 K. Temperatures outside 50 to 650 °C count as those ends, and without graphite 9 of the 15 precursors didn't decompose below 650 °C. Most of the processes that grew the metal burn the ligands of Ru, Rh or Ir, and none confirms the model's growth from a chloride, or of a silicide or an aluminide. The model also missed our pass mark on published processes for Co, Cu, Ni, Pt, W and four nitrides, with no silicide or aluminide among them. They were listed beforehand, but the model was then changed after runs on closely related cycles, and a few weren't calculated. In rev-vdW-DF2 it grew the metal in 13 of 15 that did (7 if every adsorbate crowds every other, and 4 in RPBE), though two of those were only a Cu precursor's own decomposition. The count stayed at 13 until more of nitrogen's steps were added, which made it 14, but that came after these results had been seen, so the gain is no test. It grew the metal in just 2 of 12 more that had been set aside as poorer tests. It grew a conducting nitride in 2 of 10 that did, and only from 450 °C. Of 28 that gave an oxide, another nitride or nothing, it wrongly grew the conductor in 11 (4 with that crowding), and nothing in 14. With O₂ or O₃ as the only co-reactant, all 12 processes of Co, Cu, Ni and W really gave oxides, but it gave the metal in 7. It was off by a mean 122 K (23% of the absolute temperature; +89 K with its sign) in 11 lowest reported temperatures of growth, most of all on the nitrides, against 79 K for guessing their median. In 11 temperatures of decomposition, many only bounds and none on Cu or Ni, it was off by 264 K (51%; +264 K), or 135 K (26%; +84 K) with graphite, against 66 K. Those figures count as 650 °C the 2 that didn't grow below that, and the 7 that didn't decompose (1 with graphite)."], "members": [{"member": "Ir(100)", "note": "At 175 °C rev-vdW-DF2 favours solid C after Ir(CH2CHCH2)(CO)3, by 1.33 eV an atom; and IrO2 after O2, by 0.53 eV an atom. The model keeps such atoms on top, for another dose to remove, so a real film may be less pure, or that solid. As the precursor lands, a ligand already lets go of much of its hold on the metal, so its binding includes that, and its first barriers aren't those of the whole molecule. Whether a search finds such a form is partly chance, and can make similar precursors' binding differ by over 2 eV. The precursor's carbon has no sink in the model's main runs, so any that stays shuts the face, and limits the growth by assumption. A lack of deposition by the precursor alone, or a window's upper end, is therefore no sign that it's stable. In the other limit, if its carbon can also become graphite with no barrier, which may be too easy, the precursor alone first goes on depositing at 175 °C in rev-vdW-DF2. IrO2 or IrO3 leaves as fast as its vapour pressure in the model allows at 325 to 650 °C in rev-vdW-DF2; 500 to 650 °C in r²SCAN+rVV10; 350 to 650 °C in optB88-vdW. That rate is an upper bound, and the pressure can be several powers of ten off, so any etching, onset or end of growth there is unsure. Such swings need the model's uniform layer, and may not be real. Up to 400 °C the film is etched as IrO3 in only some functionals (50 to 400 °C in RPBE), so that may be their error. At 50 °C that gas's vapour pressure is about 1e-21 Pa in rev-vdW-DF2, 1e-30 Pa in r²SCAN+rVV10, 1e-22 Pa in optB88-vdW and 1e2 Pa in RPBE.", "RPBE": 0.0}, {"member": "Ir(111)", "note": "With shared crowding, 25 K. The precursor's own deposition leaves 50 K of rev-vdW-DF2's window if its carbon can also become graphite with no barrier. The model keeps such atoms on top, for another dose to remove, so a real film may be less pure, or that solid. That run has only the shared steps, and may crowd the precursor's own O, N or Si differently, so either result may be false. The precursor's carbon has no sink in the model's main runs, so any that stays shuts the face, and limits the growth by assumption. A lack of deposition by the precursor alone, or a window's upper end, is therefore no sign that it's stable. In the other limit, if its carbon can also become graphite with no barrier, which may be too easy, the precursor alone first goes on depositing at 75 °C in rev-vdW-DF2. IrO2 or IrO3 leaves as fast as its vapour pressure in the model allows at 325 to 650 °C in rev-vdW-DF2; 500 to 650 °C in r²SCAN+rVV10; 325 to 650 °C in optB88-vdW. That rate is an upper bound, and the pressure can be several powers of ten off, so any etching, onset or end of growth there is unsure. Only thresholds tell the two apart, so it may still rise in step with the dose. Up to 400 °C the film is etched as IrO3 in only some functionals (50 to 400 °C in RPBE), so that may be their error. At 50 °C that gas's vapour pressure is about 1e-21 Pa in rev-vdW-DF2, 1e-30 Pa in r²SCAN+rVV10, 1e-22 Pa in optB88-vdW and 1e2 Pa in RPBE.", "RPBE": 0.0}, {"member": "Ir(211)", "note": "In the model all sites are alike, and each fragment and top has the best place that was found, so on this face every site can act as the step's edge, and the terraces have no paths of their own. As the precursor lands, a ligand already lets go of much of its hold on the metal, so its binding includes that, and its first barriers aren't those of the whole molecule. Whether a search finds such a form is partly chance, and can make similar precursors' binding differ by over 2 eV. The precursor's carbon has no sink in the model's main runs, so any that stays shuts the face, and limits the growth by assumption. A lack of deposition by the precursor alone, or a window's upper end, is therefore no sign that it's stable. In the other limit, if its carbon can also become graphite with no barrier, which may be too easy, the precursor alone first goes on depositing at 50 °C in rev-vdW-DF2. IrO2 or IrO3 leaves as fast as its vapour pressure in the model allows at 325 to 650 °C in rev-vdW-DF2; 500 to 650 °C in r²SCAN+rVV10; 325 to 650 °C in optB88-vdW. That rate is an upper bound, and the pressure can be several powers of ten off, so any etching, onset or end of growth there is unsure. Up to 400 °C the film is etched as IrO3 in only some functionals (200 to 400 °C in RPBE), so that may be their error. At 200 °C that gas's vapour pressure is about 1e-11 Pa in rev-vdW-DF2, 1e-17 Pa in r²SCAN+rVV10, 1e-11 Pa in optB88-vdW and 1e5 Pa in RPBE.", "rev-vdW-DF2": 0.0, "r²SCAN+rVV10": 0.0, "optB88-vdW": 0.0}]}]}